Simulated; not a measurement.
{"series": "added HX (3.0 per nm², or 1/2 for each (1×1) cell of the unreconstructed face), on bare GaN(10-10)", "what_changes": "the halogen X", "about": "These values are gathered from the members' own records, and the series may have further members that aren't given here. A pair of members is compared in the methods that have both. The methods disagree on it if two put it in opposite orders, each by more than any stated margin, and it's otherwise too close to tell if one is within that margin. Signs are counted likewise. A percentage is null where the mean size is within the margin. Agreement between methods doesn't show that they're right.", "quantities": [{"quantity": "the mean energy of HX(g) → HX(surface, split or whole), in eV", "methods_and_checks": ["r²SCAN+rVV10, on the lowest structures that a search on learned potentials and DFT's relaxations found. A mean or a change counts from the starting surface. RPBE, rev-vdW-DF2 and HSE06 are single points on the r²SCAN+rVV10 structures and lattice, and of those only rev-vdW-DF2 has dispersion. The cell keeps the untreated lattice, so a modified layer can be strained. Energies have no zero-point, thermal or spin–orbit terms, and none is a barrier. These values haven't been checked against measurements."], "members": [{"member": "F", "note": "The added atoms lie on the surface, and break none of its back bonds. Still whole: 0 of the 3 HF.", "r²SCAN+rVV10": -2.9, "RPBE": -2.33, "rev-vdW-DF2": -2.62, "HSE06": -2.7}, {"member": "Cl", "note": "The added atoms lie on the surface, and break none of its back bonds. Still whole: 0 of the 3 HCl.", "r²SCAN+rVV10": -3.22, "RPBE": -2.54, "rev-vdW-DF2": -2.95, "HSE06": -2.99}, {"member": "Br", "note": "The added atoms lie on the surface, and break none of its back bonds. Still whole: 0 of the 3 HBr.", "r²SCAN+rVV10": -3.35, "RPBE": -2.63, "rev-vdW-DF2": -3.07, "HSE06": -3.1}], "agreement": {"margin": 0.03, "all methods": {"on_each_member's_sign": {"agree": 3, "disagree": 0}, "on_each_pair's_order": {"agree": 3, "disagree": 0}}, "RPBE against r²SCAN+rVV10": {"on_each_member's_sign": {"agree": 3, "disagree": 0}, "on_each_pair's_order": {"agree": 3, "disagree": 0}, "mean_difference": 0.657, "mean_absolute_difference_as_percent_of_the_mean_size": 20.8, "mean_absolute_difference_in_changes_between_members_as_percent_of_their_mean_size": 33.3}, "rev-vdW-DF2 against r²SCAN+rVV10": {"on_each_member's_sign": {"agree": 3, "disagree": 0}, "on_each_pair's_order": {"agree": 3, "disagree": 0}, "mean_difference": 0.277, "mean_absolute_difference_as_percent_of_the_mean_size": 8.8, "mean_absolute_difference_in_changes_between_members_as_percent_of_their_mean_size": 2.2}, "HSE06 against r²SCAN+rVV10": {"on_each_member's_sign": {"agree": 3, "disagree": 0}, "on_each_pair's_order": {"agree": 3, "disagree": 0}, "mean_difference": 0.227, "mean_absolute_difference_as_percent_of_the_mean_size": 7.2, "mean_absolute_difference_in_changes_between_members_as_percent_of_their_mean_size": 11.1}}}, {"quantity": "the rise of the vacuum level over the slab's inside, in eV", "methods_and_checks": ["r²SCAN+rVV10, on the lowest structures that a search on learned potentials and DFT's relaxations found. A mean or a change counts from the starting surface. RPBE, rev-vdW-DF2 and HSE06 are single points on the r²SCAN+rVV10 structures and lattice, and of those only rev-vdW-DF2 has dispersion. The cell keeps the untreated lattice, so a modified layer can be strained. Energies have no zero-point, thermal or spin–orbit terms, and none is a barrier. These values haven't been checked against measurements."], "members": [{"member": "F", "r²SCAN+rVV10": 1.16, "RPBE": 1.16, "rev-vdW-DF2": 1.1, "HSE06": 1.28}, {"member": "Cl", "r²SCAN+rVV10": 1.1, "RPBE": 1.14, "rev-vdW-DF2": 1.02, "HSE06": 1.22}, {"member": "Br", "r²SCAN+rVV10": 0.99, "RPBE": 1.02, "rev-vdW-DF2": 0.88, "HSE06": 1.11}], "agreement": {"margin": 0.03, "all methods": {"on_each_member's_sign": {"agree": 3, "disagree": 0}, "on_each_pair's_order": {"agree": 2, "disagree": 0, "too_close_to_tell": 1}}, "RPBE against r²SCAN+rVV10": {"on_each_member's_sign": {"agree": 3, "disagree": 0}, "on_each_pair's_order": {"agree": 2, "disagree": 0, "too_close_to_tell": 1}, "mean_difference": 0.0233, "mean_absolute_difference_as_percent_of_the_mean_size": 2.2, "mean_absolute_difference_in_changes_between_members_as_percent_of_their_mean_size": 23.5}, "rev-vdW-DF2 against r²SCAN+rVV10": {"on_each_member's_sign": {"agree": 3, "disagree": 0}, "on_each_pair's_order": {"agree": 3, "disagree": 0}, "mean_difference": -0.0833, "mean_absolute_difference_as_percent_of_the_mean_size": 7.7, "mean_absolute_difference_in_changes_between_members_as_percent_of_their_mean_size": 29.4}, "HSE06 against r²SCAN+rVV10": {"on_each_member's_sign": {"agree": 3, "disagree": 0}, "on_each_pair's_order": {"agree": 3, "disagree": 0}, "mean_difference": 0.12, "mean_absolute_difference_as_percent_of_the_mean_size": 11.1, "mean_absolute_difference_in_changes_between_members_as_percent_of_their_mean_size": 0.0}}}, {"quantity": "the energy to take off GaX₃(g), in eV", "methods_and_checks": ["r²SCAN+rVV10. Each value is one local removal from the lowest structure that a search found, with ligands from within 5 Å. What stays behind was only relaxed, so a value is an upper bound, and can jump by several eV between members with the atom that was within reach and how well its hole heals. All the methods share those structures, so their agreement doesn't make such a jump a trend in etching. None has been checked against a measurement. RPBE, rev-vdW-DF2 and HSE06 are single points on the r²SCAN+rVV10 structures and lattice, and of those only rev-vdW-DF2 has dispersion. The cell keeps the untreated lattice, so a modified layer can be strained. Energies have no zero-point, thermal or spin–orbit terms, and none is a barrier."], "members": [{"member": "F", "note": "Bonds cut: 3 Ga–N and 2 Ga–F. It had 1 of its 3 ligands, and took 2 from other atoms.", "r²SCAN+rVV10": 7.03, "RPBE": 5.25, "rev-vdW-DF2": 6.31, "HSE06": 6.43}, {"member": "Cl", "note": "Bonds cut: 3 Ga–N and 2 Ga–Cl. It had 1 of its 3 ligands, and took 2 from other atoms.", "r²SCAN+rVV10": 6.86, "RPBE": 4.78, "rev-vdW-DF2": 6.18, "HSE06": 6.05}, {"member": "Br", "note": "Bonds cut: 4 Ga–N and 3 Ga–Br. It had none of its 3 ligands, and took 3 from other atoms. With the rest in its lowest known form it would be 6.84 eV in r²SCAN+rVV10.", "r²SCAN+rVV10": 8.44, "RPBE": 6.08, "rev-vdW-DF2": 7.63, "HSE06": 7.55}], "agreement": {"margin": 0.03, "all methods": {"on_each_member's_sign": {"agree": 3, "disagree": 0}, "on_each_pair's_order": {"agree": 3, "disagree": 0}}, "RPBE against r²SCAN+rVV10": {"on_each_member's_sign": {"agree": 3, "disagree": 0}, "on_each_pair's_order": {"agree": 3, "disagree": 0}, "mean_difference": -2.07, "mean_absolute_difference_as_percent_of_the_mean_size": 27.9, "mean_absolute_difference_in_changes_between_members_as_percent_of_their_mean_size": 36.7}, "rev-vdW-DF2 against r²SCAN+rVV10": {"on_each_member's_sign": {"agree": 3, "disagree": 0}, "on_each_pair's_order": {"agree": 3, "disagree": 0}, "mean_difference": -0.737, "mean_absolute_difference_as_percent_of_the_mean_size": 9.9, "mean_absolute_difference_in_changes_between_members_as_percent_of_their_mean_size": 8.2}, "HSE06 against r²SCAN+rVV10": {"on_each_member's_sign": {"agree": 3, "disagree": 0}, "on_each_pair's_order": {"agree": 3, "disagree": 0}, "mean_difference": -0.767, "mean_absolute_difference_as_percent_of_the_mean_size": 10.3, "mean_absolute_difference_in_changes_between_members_as_percent_of_their_mean_size": 18.4}}}, {"quantity": "the energy to take off NH₃(g), in eV", "methods_and_checks": ["r²SCAN+rVV10. Each value is one local removal from the lowest structure that a search found, with ligands from within 5 Å. What stays behind was only relaxed, so a value is an upper bound, and can jump by several eV between members with the atom that was within reach and how well its hole heals. All the methods share those structures, so their agreement doesn't make such a jump a trend in etching. None has been checked against a measurement. RPBE, rev-vdW-DF2 and HSE06 are single points on the r²SCAN+rVV10 structures and lattice, and of those only rev-vdW-DF2 has dispersion. The cell keeps the untreated lattice, so a modified layer can be strained. Energies have no zero-point, thermal or spin–orbit terms, and none is a barrier."], "members": [{"member": "F", "note": "Bonds cut: 3 Ga–N and 2 N–H. It had 1 of its 3 ligands, and took 2 from other atoms. With the rest in its lowest known form it would be 4.38 eV in r²SCAN+rVV10.", "r²SCAN+rVV10": 6.21, "RPBE": 4.75, "rev-vdW-DF2": 5.69, "HSE06": 5.84}, {"member": "Cl", "note": "Bonds cut: 3 Ga–N and 2 N–H. It had 1 of its 3 ligands, and took 2 from other atoms. With the rest in its lowest known form it would be 5.01 eV in r²SCAN+rVV10.", "r²SCAN+rVV10": 6.03, "RPBE": 4.58, "rev-vdW-DF2": 5.52, "HSE06": 5.68}, {"member": "Br", "note": "Bonds cut: 3 Ga–N and 2 N–H. It had 1 of its 3 ligands, and took 2 from other atoms. With the rest in its lowest known form it would be 5.29 eV in r²SCAN+rVV10.", "r²SCAN+rVV10": 5.86, "RPBE": 4.43, "rev-vdW-DF2": 5.33, "HSE06": 5.54}], "agreement": {"margin": 0.03, "all methods": {"on_each_member's_sign": {"agree": 3, "disagree": 0}, "on_each_pair's_order": {"agree": 3, "disagree": 0}}, "RPBE against r²SCAN+rVV10": {"on_each_member's_sign": {"agree": 3, "disagree": 0}, "on_each_pair's_order": {"agree": 3, "disagree": 0}, "mean_difference": -1.45, "mean_absolute_difference_as_percent_of_the_mean_size": 24.0, "mean_absolute_difference_in_changes_between_members_as_percent_of_their_mean_size": 8.6}, "rev-vdW-DF2 against r²SCAN+rVV10": {"on_each_member's_sign": {"agree": 3, "disagree": 0}, "on_each_pair's_order": {"agree": 3, "disagree": 0}, "mean_difference": -0.52, "mean_absolute_difference_as_percent_of_the_mean_size": 8.6, "mean_absolute_difference_in_changes_between_members_as_percent_of_their_mean_size": 5.7}, "HSE06 against r²SCAN+rVV10": {"on_each_member's_sign": {"agree": 3, "disagree": 0}, "on_each_pair's_order": {"agree": 3, "disagree": 0}, "mean_difference": -0.347, "mean_absolute_difference_as_percent_of_the_mean_size": 5.7, "mean_absolute_difference_in_changes_between_members_as_percent_of_their_mean_size": 14.3}}}]}